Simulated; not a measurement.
{"material": "F-43m SiC(110) on Pa-3 SrN₂O₆(110)", "family": "junctions of semiconductors and insulators", "design": {"substrate": "SrN2O6", "film": "SiC", "fit": 1}, "method": "One abrupt interface between two stoichiometric slabs in vacuum, at 0 K, with the film strained to the substrate. Indices are on the axes of each space group's standard setting. Each crystal was relaxed beforehand in r²SCAN+rVV10 in VASP. The learned potential PET-MAD ranked its faces and endings, and with D3 chose the arrangement, and but for magnetic metals and some other magnets set the film's thinning and inner displacements and each slab's far face, which DFT holds as they are. r²SCAN+rVV10 in our DFT code (PAW, 480 eV, dipole correction) relaxed up to 6 Å on each side of the interface, and the same atoms of each slab alone, for up to three pairs of endings. The values are those of the pair with the highest work of separation less the cost of its two cuts, which is the potential's less what the bare slabs gain in DFT. Band edges are those of the unstrained bulk crystals in HSE06, plus any spin–orbit shift from r²SCAN in VASP, lined up by the atoms' potentials in each slab's middle, and followed to the interface along any field there.", "check_against_measurements": {"summary": "The valence offsets were compared with published measurements on 103 pairs, whatever face was measured, and the conduction offsets on 40, many of them derived from measured gaps. They were 0.91 and 0.93 eV off (root mean square). Half of the valence offsets were within 0.38 eV, but 19 missed by over 1 eV, and the worst by 3.9 eV. Sorted afterwards, those with a face that is said to be made neutral by a partly filled plane, or with a warning of a field, did no better than predicting no change, and those with a gap of over 6 eV were about 1.2 eV off. The work and the dipole are unchecked. About a fifth of the library was added after this comparison: most of its magnets, ordered alloys and semimetals, every crystal of over 24 atoms, and those with Pr, Nd or a noble gas.", "properties": {"valence offset": {"bar": "missed, with a mean error in a change of 0.92 eV, against a bar of 0.35 and 1.76 for predicting no change", "least_change_taken_as_resolved": "0.95 eV"}, "conduction offset": {"bar": "missed, with a mean error in a change of 0.70 eV, against a bar of 0.35 and 1.42 for predicting no change", "least_change_taken_as_resolved": "0.95 eV"}}}, "known_limit": "Our DFT code often warns that a k-mesh, which is shifted off Γ, lacks the crystal's symmetry. For 107 bulk crystals with that warning, the HSE06 gaps were within 0.1 eV of VASP's. Its effect on the slabs is untested.", "warnings": ["Only those faces of SrN₂O₆ that have small cells were tried, so it may have one of lower energy.", "Nothing tests how far the two crystals would react in time, or whether this interface could be grown. Other faces, endings or oxygen contents can give very different values."], "caution": "Some of these results are doubtful; see the notes after them.", "substrate": {"formula": "SrN2O6", "space_group": "Pa-3", "lattice_lengths_A": [7.684, 7.684, 7.684], "face": "(110)", "cells_in_the_ending": 1, "outer_planes_before_relaxing": "O₃, NO at 0.4 Å, Sr₂N₂O₂ at 1.4 Å, O₂ at 1.6 Å", "on_the_relaxed_bare_face": "each element's outermost atom lies at a depth of 0.0 Å for O, 0.5 Å for N and 1.9 Å for Sr", "hse06_gap_eV": 5.78, "r2scan_rvv10_gap_without_spin_orbit_coupling_eV": 4.31, "spin_orbit_coupling_included": true, "bare_ionisation_energy_eV": 9.14, "bare_electron_affinity_eV": 3.36}, "film": {"formula": "SiC", "space_group": "F-43m", "lattice_lengths_A": [4.35, 4.35, 4.35], "face": "(110)", "cells_in_the_ending": 1, "outer_planes_before_relaxing": "SiC, SiC at 1.5 Å", "on_the_relaxed_bare_face": "each element's outermost atom lies at a depth of 0.0 Å for C and 0.2 Å for Si", "note": "The lattice lengths are the unstrained crystal's, and the bare levels the strained film's.", "hse06_gap_eV": 2.22, "r2scan_rvv10_gap_without_spin_orbit_coupling_eV": 1.68, "spin_orbit_coupling_included": false, "bare_ionisation_energy_eV": 6.86, "bare_electron_affinity_eV": 4.64}, "fit": "6 cells of SiC(110) on 1 of SrN₂O₆(110), with [1-1-1] along [001], in 83.5 Å² and 270 atoms; the film is strained by +2.0% and +2.0% in the plane and −0.4% along its normal", "values": {"valence_offset_eV": 3.81, "conduction_offset_eV": 0.26, "work_of_separation_J_per_m2": 1.17, "shortest_distance_across_A": 1.49, "interface_dipole_eV": 1.53, "alignment": "staggered (type II), with the lower conduction edge in SrN₂O₆ and the higher valence edge in SiC"}, "standard_errors": {}, "definitions": {"valence_offset_eV": "The film's valence edge less the substrate's.", "conduction_offset_eV": "The film's conduction edge less the substrate's.", "work_of_separation_J_per_m2": "The energy to part the interface into two relaxed slabs, with the film still strained.", "shortest_distance_across_A": "The shortest distance between an atom of the substrate and one of the film.", "interface_dipole_eV": "How far joining raises the film's levels against the substrate's, from where a common vacuum level puts them."}, "search": ["the learned potential PET-MAD, with D3's dispersion, relaxed 32 placings, and has a work of separation of 1.42 J/m² for this one", "SrN₂O₆ ends, before relaxing and in one cell of its face, in O₃, NO at 0.4 Å, Sr₂N₂O₂ at 1.4 Å, O₂ at 1.6 Å", "SiC ends, before relaxing and in one cell of its face, in SiC, SiC at 1.5 Å"], "other_endings": [], "bonding": "shortest distance across 1.49 Å (C–O, the film's atom first); contacts within 1.17 times their covalent radii and 0.7 Å of both atoms' shortest: C–O 1.2 per nm² at 1.49 Å, Si–O 6.0 per nm² at 1.64–1.93 Å, C–Sr 2.4 per nm² at 2.63–2.70 Å", "structure": {"cell_A": [[7.684, 0.0, 0.0], [0.0, 10.867, 0.0], [0.0, 0.0, 51.2]], "symbols": "O O O O N O O Sr Sr N N O O N O O O O O O O O N O O Sr Sr N N O O N O O O O O O O O N O O Sr Sr N N O O N O O O O O O O O N O O Sr Sr N N O O N O O O O O O O O N O O Sr Sr N N O O N O O O O O O O O N O O Sr Sr N N O O N O O O O O O O O N O O Sr Sr N N O O N O O O O Si C Si C Si C Si C Si C Si C Si C Si C Si C Si C Si C Si C Si C Si C Si C Si C Si C Si C Si C Si C Si C Si C Si C Si C Si C Si C Si C Si C Si C Si C Si C Si C Si C Si C Si C Si C Si C Si C Si C Si C Si C Si C Si C Si C Si C Si C Si C Si C Si C Si C Si C Si C Si C Si C Si C Si C Si C Si C Si C Si C Si C Si C Si C Si C Si C Si C Si C Si C Si C Si C Si C Si C", "substrate_atoms": 126, "positions_from_the_learned_potential_A": [[0.9, 1.48, 6.79], [1.01, 3.65, 6.78], [5.48, 4.46, 7.65], [2.03, 6.68, 7.63], [0.66, 2.59, 7.29], [7.68, 2.62, 8.39], [3.64, 7.66, 8.7], [0.04, 5.32, 8.69], [0.0, 0.12, 8.81], [2.54, 7.09, 8.68], [5.05, 3.92, 8.68], [4.09, 3.13, 8.67], [7.23, 8.35, 8.38], [6.41, 8.26, 9.33], [5.63, 4.15, 9.79], [1.93, 6.91, 9.78], [2.09, 9.84, 9.86], [2.19, 1.14, 9.93], [6.14, 7.16, 9.84], [5.85, 9.31, 9.76], [5.92, 1.32, 10.29], [1.72, 4.02, 10.33], [2.64, 0.02, 10.28], [3.62, 10.81, 11.03], [0.17, 5.12, 11.38], [3.85, 2.79, 11.31], [3.81, 8.13, 11.3], [6.42, 1.02, 11.39], [1.19, 4.41, 11.4], [7.46, 0.32, 11.43], [4.02, 5.53, 11.64], [5.04, 5.48, 12.36], [5.9, 1.42, 12.45], [1.7, 4.07, 12.49], [1.76, 7.1, 12.72], [1.64, 9.26, 12.7], [5.48, 4.38, 12.76], [5.61, 6.54, 12.7], [5.52, 9.51, 12.98], [2.1, 1.3, 13.03], [1.2, 8.15, 13.07], [0.17, 8.1, 13.8], [3.67, 2.42, 14.05], [0.0, 0.0, 14.1], [0.0, 5.43, 14.1], [2.65, 1.69, 14.1], [5.04, 9.18, 14.1], [4.01, 8.45, 14.15], [7.52, 2.76, 14.4], [6.49, 2.72, 15.12], [5.59, 9.56, 15.16], [2.17, 1.35, 15.21], [2.1, 4.37, 15.4], [2.17, 6.55, 15.45], [6.01, 1.6, 15.46], [5.94, 3.78, 15.51], [6.01, 6.8, 15.7], [1.74, 9.45, 15.75], [2.65, 5.43, 15.79], [3.67, 5.39, 16.52], [0.17, 10.57, 16.77], [3.84, 8.15, 16.81], [3.84, 2.72, 16.81], [6.49, 6.46, 16.81], [1.2, 9.84, 16.81], [7.52, 5.73, 16.86], [4.01, 0.05, 17.11], [5.04, 0.0, 17.84], [5.94, 6.85, 17.88], [1.68, 9.5, 17.93], [1.74, 1.65, 18.12], [1.68, 3.83, 18.17], [5.52, 9.75, 18.18], [5.59, 1.07, 18.23], [5.52, 4.08, 18.42], [2.1, 6.74, 18.46], [1.2, 2.72, 18.5], [0.17, 2.67, 19.23], [3.67, 7.85, 19.48], [0.0, 5.43, 19.53], [0.0, 0.0, 19.53], [2.65, 7.12, 19.53], [5.04, 3.74, 19.53], [4.01, 3.02, 19.58], [7.52, 8.2, 19.83], [6.49, 8.15, 20.56], [5.59, 4.13, 20.6], [2.18, 6.78, 20.64], [1.97, 9.71, 21.18], [2.16, 0.99, 20.95], [6.01, 7.04, 20.9], [5.96, 9.21, 20.98], [6.03, 1.33, 21.23], [1.77, 4.01, 21.15], [2.6, 10.77, 21.37], [3.7, 10.73, 21.97], [0.26, 5.12, 22.25], [3.84, 2.68, 22.15], [3.89, 8.09, 22.13], [6.46, 1.01, 22.35], [1.2, 4.31, 22.22], [7.51, 0.36, 22.47], [3.92, 5.56, 22.69], [4.98, 5.43, 23.33], [5.84, 1.37, 23.39], [1.59, 3.77, 23.3], [1.26, 7.07, 24.35], [1.26, 9.18, 24.82], [5.44, 4.28, 23.52], [5.58, 6.42, 23.8], [6.12, 9.42, 24.7], [2.33, 0.97, 24.02], [0.96, 8.03, 25.07], [0.26, 7.74, 26.17], [3.4, 2.55, 25.03], [0.04, 0.57, 25.14], [7.59, 4.89, 24.96], [2.83, 1.49, 25.02], [5.01, 9.29, 25.23], [4.05, 8.76, 24.69], [0.42, 2.74, 26.09], [5.68, 2.97, 25.86], [4.82, 9.74, 26.43], [2.68, 0.78, 26.15], [5.6, 1.69, 26.37], [5.15, 3.86, 26.57], [5.85, 2.44, 44.21], [7.59, 2.19, 44.42], [0.59, 3.16, 43.0], [5.05, 1.32, 42.97], [5.71, 2.26, 41.4], [7.63, 2.26, 41.42], [0.59, 3.16, 39.89], [5.06, 1.34, 39.89], [5.71, 2.26, 38.36], [7.63, 2.25, 38.36], [0.59, 3.16, 36.83], [5.07, 1.35, 36.83], [5.71, 2.26, 35.3], [7.63, 2.25, 35.3], [0.59, 3.16, 33.77], [5.07, 1.35, 33.77], [5.71, 2.25, 32.22], [7.63, 2.25, 32.23], [0.59, 3.16, 30.68], [5.06, 1.34, 30.67], [5.77, 2.31, 29.2], [7.65, 2.24, 29.11], [0.7, 3.28, 27.6], [5.07, 1.34, 27.69], [5.85, 7.87, 44.21], [7.59, 7.63, 44.42], [0.59, 8.6, 43.0], [5.05, 6.75, 42.97], [5.71, 7.69, 41.4], [7.63, 7.69, 41.42], [0.59, 8.6, 39.89], [5.06, 6.78, 39.89], [5.71, 7.69, 38.36], [7.63, 7.69, 38.36], [0.59, 8.6, 36.83], [5.07, 6.78, 36.83], [5.71, 7.69, 35.3], [7.63, 7.69, 35.3], [0.59, 8.6, 33.77], [5.07, 6.78, 33.77], [5.71, 7.71, 32.24], [7.62, 7.69, 32.23], [0.58, 8.6, 30.68], [5.08, 6.79, 30.73], [5.71, 7.66, 29.14], [7.61, 7.66, 29.14], [0.66, 8.68, 27.71], [5.03, 6.67, 27.73], [3.29, 4.25, 44.21], [5.03, 4.0, 44.42], [5.71, 4.97, 43.0], [2.49, 3.13, 42.97], [3.15, 4.07, 41.4], [5.07, 4.07, 41.42], [5.71, 4.97, 39.89], [2.5, 3.15, 39.89], [3.15, 4.07, 38.36], [5.07, 4.06, 38.36], [5.71, 4.98, 36.83], [2.5, 3.16, 36.83], [3.15, 4.07, 35.3], [5.07, 4.06, 35.3], [5.71, 4.98, 33.77], [2.5, 3.16, 33.77], [3.15, 4.06, 32.24], [5.06, 4.06, 32.26], [5.73, 4.99, 30.76], [2.5, 3.15, 30.74], [3.18, 4.08, 29.21], [5.08, 4.05, 29.27], [5.81, 5.05, 27.85], [2.5, 3.14, 27.86], [3.29, 9.68, 44.21], [5.03, 9.44, 44.42], [5.71, 10.41, 43.0], [2.49, 8.56, 42.97], [3.15, 9.51, 41.4], [5.07, 9.5, 41.42], [5.71, 10.41, 39.89], [2.5, 8.59, 39.89], [3.15, 9.5, 38.36], [5.07, 9.5, 38.36], [5.71, 10.41, 36.83], [2.5, 8.59, 36.83], [3.15, 9.5, 35.3], [5.07, 9.5, 35.3], [5.71, 10.41, 33.77], [2.5, 8.59, 33.77], [3.15, 9.5, 32.23], [5.07, 9.51, 32.24], [5.73, 10.4, 30.71], [2.5, 8.59, 30.72], [3.14, 9.48, 29.14], [5.05, 9.47, 29.19], [5.79, 10.4, 27.79], [2.45, 8.51, 27.76], [0.73, 6.06, 44.21], [2.47, 5.82, 44.42], [3.15, 6.78, 43.0], [7.61, 4.94, 42.97], [0.59, 5.88, 41.4], [2.51, 5.88, 41.42], [3.15, 6.78, 39.89], [7.63, 4.96, 39.89], [0.59, 5.88, 38.36], [2.5, 5.87, 38.36], [3.15, 6.79, 36.83], [7.63, 4.97, 36.83], [0.59, 5.88, 35.3], [2.5, 5.87, 35.3], [3.15, 6.79, 33.77], [7.63, 4.97, 33.77], [0.6, 5.88, 32.23], [2.51, 5.88, 32.25], [3.16, 6.79, 30.74], [7.64, 4.98, 30.72], [0.59, 5.87, 29.12], [2.5, 5.85, 29.2], [3.28, 6.95, 27.93], [7.6, 4.94, 27.71], [0.73, 0.63, 44.21], [2.47, 0.38, 44.42], [3.15, 1.35, 43.0], [7.61, 10.37, 42.97], [0.59, 0.45, 41.4], [2.51, 0.44, 41.42], [3.15, 1.35, 39.89], [7.63, 10.4, 39.89], [0.59, 0.45, 38.36], [2.5, 0.44, 38.36], [3.15, 1.35, 36.83], [7.63, 10.4, 36.83], [0.59, 0.45, 35.3], [2.5, 0.44, 35.3], [3.15, 1.35, 33.77], [7.63, 10.4, 33.77], [0.59, 0.45, 32.22], [2.51, 0.44, 32.22], [3.14, 1.35, 30.68], [7.64, 10.41, 30.69], [0.57, 0.43, 29.09], [2.51, 0.42, 29.11], [3.17, 1.5, 27.72], [7.58, 10.34, 27.64]], "relaxed_positions_A": [[0.9, 1.48, 6.79], [1.01, 3.65, 6.78], [5.48, 4.46, 7.65], [2.03, 6.68, 7.63], [0.66, 2.59, 7.29], [7.68, 2.62, 8.39], [3.64, 7.66, 8.7], [0.04, 5.32, 8.69], [0.0, 0.12, 8.81], [2.54, 7.09, 8.68], [5.05, 3.92, 8.68], [4.09, 3.13, 8.67], [7.23, 8.35, 8.38], [6.41, 8.26, 9.33], [5.63, 4.15, 9.79], [1.93, 6.91, 9.78], [2.09, 9.84, 9.86], [2.19, 1.14, 9.93], [6.14, 7.16, 9.84], [5.85, 9.31, 9.76], [5.92, 1.32, 10.29], [1.72, 4.02, 10.33], [2.64, 0.02, 10.28], [3.62, 10.81, 11.03], [0.17, 5.12, 11.38], [3.85, 2.79, 11.31], [3.81, 8.13, 11.3], [6.42, 1.02, 11.39], [1.19, 4.41, 11.4], [7.46, 0.32, 11.43], [4.02, 5.53, 11.64], [5.04, 5.48, 12.36], [5.9, 1.42, 12.45], [1.7, 4.07, 12.49], [1.76, 7.1, 12.72], [1.64, 9.26, 12.7], [5.48, 4.38, 12.76], [5.61, 6.54, 12.7], [5.52, 9.51, 12.98], [2.1, 1.3, 13.03], [1.2, 8.15, 13.07], [0.17, 8.1, 13.8], [3.67, 2.42, 14.05], [0.0, 0.0, 14.1], [0.0, 5.43, 14.1], [2.65, 1.69, 14.1], [5.04, 9.18, 14.1], [4.01, 8.45, 14.15], [7.52, 2.76, 14.4], [6.49, 2.72, 15.12], [5.59, 9.56, 15.16], [2.17, 1.35, 15.21], [2.1, 4.37, 15.4], [2.17, 6.55, 15.45], [6.01, 1.6, 15.46], [5.94, 3.78, 15.51], [6.01, 6.8, 15.7], [1.74, 9.45, 15.75], [2.65, 5.43, 15.79], [3.67, 5.39, 16.52], [0.17, 10.57, 16.77], [3.84, 8.15, 16.81], [3.84, 2.72, 16.81], [6.49, 6.46, 16.81], [1.2, 9.84, 16.81], [7.52, 5.73, 16.86], [4.01, 0.05, 17.11], [5.04, 0.0, 17.84], [5.94, 6.85, 17.88], [1.68, 9.5, 17.93], [1.74, 1.65, 18.12], [1.68, 3.83, 18.17], [5.52, 9.75, 18.18], [5.59, 1.07, 18.23], [5.52, 4.08, 18.42], [2.1, 6.74, 18.46], [1.2, 2.72, 18.5], [0.17, 2.67, 19.23], [3.67, 7.85, 19.48], [0.0, 5.43, 19.53], [0.0, 0.0, 19.53], [2.65, 7.12, 19.53], [5.04, 3.74, 19.53], [4.01, 3.02, 19.58], [7.52, 8.2, 19.83], [6.49, 8.15, 20.56], [5.59, 4.13, 20.6], [2.17, 6.79, 20.63], [2.01, 9.72, 21.02], [2.22, 1.01, 20.86], [6.0, 7.04, 20.87], [5.96, 9.21, 20.97], [5.98, 1.33, 21.14], [1.75, 4.03, 21.1], [2.64, 10.78, 21.27], [3.71, 10.72, 21.92], [0.27, 5.2, 22.16], [3.82, 2.7, 22.25], [3.84, 8.08, 22.23], [6.48, 1.03, 22.25], [1.2, 4.37, 22.17], [7.55, 0.38, 22.31], [3.93, 5.5, 22.59], [5.0, 5.44, 23.25], [5.9, 1.4, 23.3], [1.59, 3.88, 23.26], [1.49, 7.07, 24.25], [1.32, 9.2, 24.63], [5.53, 4.33, 23.46], [5.53, 6.49, 23.68], [6.19, 9.51, 24.56], [2.36, 1.08, 23.91], [1.09, 8.04, 24.93], [0.38, 7.74, 25.99], [3.47, 2.63, 24.99], [0.13, 0.61, 25.11], [7.63, 5.0, 25.0], [2.91, 1.56, 24.95], [5.09, 9.42, 25.11], [4.1, 8.98, 24.54], [0.5, 2.79, 25.98], [5.69, 2.96, 25.72], [4.91, 9.79, 26.33], [2.76, 0.81, 26.05], [5.65, 1.69, 26.27], [5.22, 3.9, 26.44], [5.92, 2.43, 44.13], [7.67, 2.19, 44.35], [0.66, 3.16, 42.92], [5.12, 1.31, 42.9], [5.79, 2.26, 41.32], [7.7, 2.25, 41.35], [0.66, 3.16, 39.81], [5.14, 1.34, 39.81], [5.78, 2.26, 38.28], [7.7, 2.25, 38.28], [0.66, 3.16, 36.75], [5.14, 1.34, 36.75], [5.78, 2.26, 35.22], [7.7, 2.25, 35.22], [0.66, 3.16, 33.69], [5.14, 1.34, 33.69], [5.79, 2.25, 32.16], [7.7, 2.24, 32.15], [0.67, 3.16, 30.6], [5.14, 1.33, 30.61], [5.84, 2.3, 29.13], [7.72, 2.24, 29.03], [0.75, 3.27, 27.53], [5.14, 1.32, 27.62], [5.92, 7.87, 44.13], [7.67, 7.62, 44.35], [0.66, 8.59, 42.92], [5.12, 6.75, 42.9], [5.79, 7.69, 41.32], [7.7, 7.68, 41.35], [0.66, 8.59, 39.81], [5.14, 6.77, 39.81], [5.78, 7.69, 38.28], [7.7, 7.68, 38.28], [0.66, 8.59, 36.75], [5.14, 6.78, 36.75], [5.78, 7.69, 35.22], [7.7, 7.68, 35.22], [0.66, 8.59, 33.69], [5.14, 6.78, 33.69], [5.79, 7.69, 32.16], [7.7, 7.68, 32.15], [0.66, 8.59, 30.61], [5.14, 6.79, 30.64], [5.79, 7.65, 29.04], [7.68, 7.66, 29.05], [0.75, 8.66, 27.65], [5.11, 6.68, 27.6], [3.36, 4.24, 44.13], [5.1, 4.0, 44.35], [5.79, 4.97, 42.92], [2.56, 3.12, 42.9], [3.22, 4.07, 41.32], [5.14, 4.06, 41.35], [5.78, 4.97, 39.81], [2.58, 3.15, 39.81], [3.22, 4.07, 38.28], [5.14, 4.06, 38.28], [5.78, 4.97, 36.75], [2.58, 3.15, 36.75], [3.22, 4.07, 35.22], [5.14, 4.06, 35.22], [5.78, 4.97, 33.69], [2.58, 3.15, 33.69], [3.22, 4.07, 32.17], [5.14, 4.05, 32.18], [5.8, 4.99, 30.68], [2.58, 3.15, 30.65], [3.26, 4.09, 29.13], [5.15, 4.05, 29.18], [5.87, 5.03, 27.79], [2.59, 3.15, 27.73], [3.36, 9.68, 44.13], [5.1, 9.43, 44.35], [5.79, 10.4, 42.92], [2.56, 8.56, 42.9], [3.22, 9.5, 41.32], [5.14, 9.5, 41.35], [5.78, 10.4, 39.81], [2.58, 8.58, 39.81], [3.22, 9.5, 38.28], [5.14, 9.49, 38.28], [5.78, 10.41, 36.75], [2.58, 8.59, 36.75], [3.22, 9.5, 35.22], [5.14, 9.49, 35.22], [5.78, 10.41, 33.69], [2.58, 8.59, 33.69], [3.22, 9.5, 32.16], [5.14, 9.49, 32.16], [5.79, 10.39, 30.63], [2.58, 8.61, 30.63], [3.21, 9.48, 29.04], [5.12, 9.46, 29.1], [5.87, 10.4, 27.72], [2.55, 8.51, 27.62], [0.8, 6.06, 44.13], [2.54, 5.81, 44.35], [3.22, 6.78, 42.92], [7.68, 4.93, 42.9], [0.66, 5.88, 41.32], [2.58, 5.87, 41.35], [3.22, 6.78, 39.81], [7.7, 4.96, 39.81], [0.66, 5.88, 38.28], [2.58, 5.87, 38.28], [3.22, 6.78, 36.75], [7.7, 4.96, 36.75], [0.66, 5.88, 35.22], [2.58, 5.87, 35.22], [3.22, 6.78, 33.69], [7.7, 4.96, 33.69], [0.66, 5.87, 32.16], [2.58, 5.87, 32.16], [3.23, 6.8, 30.65], [7.71, 4.97, 30.64], [0.65, 5.87, 29.06], [2.56, 5.85, 29.1], [3.35, 6.94, 27.83], [7.67, 4.94, 27.63], [0.8, 0.62, 44.13], [2.54, 0.38, 44.35], [3.22, 1.35, 42.92], [7.68, 10.37, 42.9], [0.66, 0.45, 41.32], [2.58, 0.44, 41.35], [3.22, 1.35, 39.81], [7.7, 10.39, 39.81], [0.66, 0.44, 38.28], [2.58, 0.44, 38.28], [3.22, 1.35, 36.75], [7.7, 10.4, 36.75], [0.66, 0.44, 35.22], [2.58, 0.44, 35.22], [3.22, 1.35, 33.69], [7.7, 10.4, 33.69], [0.66, 0.44, 32.14], [2.58, 0.44, 32.15], [3.21, 1.35, 30.61], [7.71, 10.4, 30.61], [0.64, 0.43, 29.01], [2.56, 0.42, 29.03], [3.24, 1.48, 27.66], [7.66, 10.33, 27.54]], "largest_force_eV_per_A": 0.232}, "notes_on_the_results": {"warnings": ["Alone, the slab of SiC has states deep in its gap, as a face that isn't fully reconstructed does. Its bare levels, the dipole and the work may therefore be far from a real surface's, and so may the line-up where the crystals hardly bond.", "The joined cell has rearranged, moving an atom of O in SrN₂O₆ by 1.4 Å, and another search could end elsewhere.", "The crystals have begun to react or mix, and the values include that. These atoms have lost at least half of their shortest bonds to their own crystal, and are bonded to the other: 1 O of SrN₂O₆ (from N to Si)."]}, "run_times": ["structure search with the learned potential PET-MAD and D3 (270 atoms): 885 s on 16 vCPUs (Intel Xeon).", "r²SCAN+rVV10 potentials and edges of a bulk crystal in our DFT code, 2 runs (2 to 36 atoms): 6 s each on 16 vCPUs (AMD EPYC, Intel Xeon).", "HSE06 band edges of a bulk crystal in our DFT code (36 atoms): 16 s on 60 vCPUs (AMD EPYC).", "HSE06 band edges of a bulk crystal in our DFT code (2 atoms): 8 s on 16 vCPUs (Intel Xeon).", "r²SCAN+rVV10 relaxation of a slab in our DFT code, 3 runs (126 to 270 atoms): 88 to 2,445 s each on 16 vCPUs (AMD EPYC, Intel Xeon).", "r²SCAN+rVV10 single point of a slab in our DFT code, 3 runs (126 to 270 atoms): 53 to 304 s each on 16 vCPUs (AMD EPYC)."]}